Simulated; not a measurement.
{"formula": "V6W5Al", "space_group": "Immm", "property": "plasma frequency and Fermi velocity", "method": {"name": "r²SCAN", "program": "The DFT code and BoltzTraP2 26.3.1", "known_error": "In our tests on 28 metals, its plasma frequencies missed the measured ones by 13% in the median and were mostly too high, most of all in the magnets Fe and FeSn, at 1.7 and 2.6 times the measured."}, "notes": ["BoltzTraP2 interpolated the bands from 192 irreducible k-points. The sums over the Fermi surface are at 300 K, without spin–orbit coupling. The plasma frequency is Drude's, unscreened. All electrons are taken to have one mean free path λ, which isn't calculated. Correlations that make electrons heavier are left out."], "values": {"plasma_frequency_eV": 4.06, "rms_fermi_velocity_1e5_m_per_s": 3.61, "resistivity_times_mean_free_path_1e-16_ohm_m2": 11.6, "lowest_plasma_frequency_eV": 3.7, "highest_plasma_frequency_eV": 4.36, "resistivity_times_mean_free_path_along_best_axis_1e-16_ohm_m2": 9.63, "resistivity_times_mean_free_path_along_worst_axis_1e-16_ohm_m2": 12.9}, "structure": {"cell": {"a": 4.312, "b": 6.13, "c": 13.065}, "sites": [["V", "4g", 0, 0.2414, 0], ["V", "8l", 0, 0.2537, 0.3317], ["W", "2b", 0, 0.5, 0.5], ["W", "4i", 0, 0, 0.1685], ["W", "4j", 0.5, 0, 0.3396], ["Al", "2c", 0.5, 0.5, 0]], "relaxed_in": "r²SCAN", "starting_structure": "a guess, made by putting other elements into another crystal's structure, and relaxing or resizing it with learned potentials"}, "ground_state": {"method": "r²SCAN", "program": "dft", "energy_above_hull_meV_per_atom": 38, "magnetic_order": "none"}, "notes_on_the_results": {"notes": ["The plasma frequency is 4.36 eV along b, 4.08 along c and 3.70 along a, with a root mean square of 4.06. On their own k-mesh, these sums have 0.69 states per eV and atom at the Fermi level.", "The resistivity times λ is 9.63 × 10⁻¹⁶ Ω m² along b, 12.9 along a and 12.9 along c, with a harmonic mean of 11.6."]}, "run_times": {"this_property": ["r²SCAN single point with band energies, 3 runs (12 atoms, 243 k-points): from 8 s (bands at 192 k-points) to 19 s (bands at 320 k-points) on 16 vCPUs (AMD EPYC), summing to 37 s.", "BoltzTraP2, band interpolation and Boltzmann transport, 2 runs (12 atoms, 10 bands): 7 s (192 irreducible k-points) and 8 s (93 irreducible k-points) on 4 vCPUs (Intel Xeon).", "Together these used 11 vCPU-minutes."]}}